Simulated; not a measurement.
{"reaction": "TaF5 + SiH3N(CH3)2 → Ta(N(CH3)2)F4 + SiH3F", "what": "Exchange of ligands in the gas: F on Ta changes places with N(CH3)2 on the Si of SiH3N(CH3)2.", "about": "One reaction of two uncharged molecules in the gas. The first is a precursor for atomic layer or chemical vapour deposition, a fragment of one or the product of its earlier exchanges, and the other a co-reactant, etchant, by-product or radical that it may meet. Such reactions run where doses overlap, and are only analogues of those on a surface. The reaction was listed by rule, so the same pair may react faster in another way, and its molecules may never have been made. Each is taken as a monomer, though some, such as BH3 and many of Al's, dimerise. Formulas show which atoms are joined, and no multiple bonds.", "method": {"program": "PySCF 2.15.1, in Gaussian basis sets with density fitting. Elements beyond Kr have scalar-relativistic core potentials, and lighter ones no relativity.", "search": "The learned potential OrbMol-v2 searched each molecule's shapes, conformers and spins. It sought the path from random guesses with the bonds half made, and by drawing the free molecules together, and followed each saddle down on both sides. Isomers of one complex are taken to interconvert freely.", "structures": "The lowest few forms of each molecule and the lowest path's saddles were relaxed in ωB97X-D3(BJ), in def2-TZVP with def2-SVP on C and H. So were that path's intermediates, and the reactants' complex and the deepest one where the potential binds them by over 34 kJ/mol, in one whole spin. That functional also gave the harmonic vibrations (by finite differences), the dipoles, the Mayer bond orders and the Hirshfeld charges, whose free atoms are spherical, spin-restricted Hartree–Fock ones.", "energies": "Single points on those structures in def2-TZVPD, with no counterpoise correction. ωB97M-V is the main method, and each molecule has the spin that is lowest in it. Open shells are unrestricted, and so is a singlet saddle, pair's complex or molecule with a partly filled d shell, where ωB97X-D3(BJ) finds that lower. Those states were tested for stability only in that functional, from which the others start. The d⁰ molecules of Cr, Ru and Os were tested too, unless a doubt says otherwise, but are taken as open shells only where all four functionals prefer that by 8 kJ/mol or more, since exact exchange favours it. Other singlet molecules are restricted and untested. r²SCAN has no exact exchange, and usually puts barriers too low. Spin–orbit coupling is left out, but for the levels of free O, OH and halogen atoms, which are from separate first-order PBE0 runs in our DFT code.", "CCSD(T)": "On restricted Hartree–Fock orbitals with a frozen core, in def2-TZVPP, plus MP2's change on going to def2-QZVPP. It isn't extrapolated to a complete basis. Transition metals' outer s and p shells, and the d shells of Ga to Br and In to I, are correlated in these valence bases with no counterpoise correction, which overbinds their saddles and complexes (by up to 26 kJ/mol, or 39%, in a few tests in MP2).", "thermal_terms": "Ideal gases at 1 bar, of rigid rotors with unscaled harmonic vibrations, each in one conformer. The entropy of modes under about 100 cm⁻¹ is damped by Grimme's formula. All the methods share these terms.", "rates": "Transition-state theory from the free reactants over each saddle, with Eckart's tunnelling. That is in series with their meeting, as hard spheres 5 Å across, and with the products' parting, by detailed balance with such a meeting (or for a single product, with its falling apart at kT/h). They're forward rates, in the limit of high pressure, with any complex in a steady state. An error of 10 kJ/mol changes one eightfold at 300 °C. The shared entropies' error can be tenfold too, and isn't in the spread."}, "known_errors": ["Against measurements on small molecules, ωB97M-V missed three of our five marks. Its reaction enthalpies are off by 7 kJ/mol on average (8%) in 27 cases with no transition metal, which passed, and by 20 (24%) in 14 with one, which missed. Its 16 rates of abstraction are off threefold on average, which passed. Its 12 other rates are off twentyfold, and their changes between like cases by 106%, which missed. The worst are its only two of transition metals: Ti(NMe2)4 with NH3 is ten million times too slow, for no known reason, and Fe(CO)4 with H2, which changes spin, 20,000 times too fast. Its 20 activation energies are off by 7 kJ/mol (42%), which missed. In that order CCSD(T), which lacks that Ti case, is off by 6%, 16%, elevenfold, eightfold and 21%. Four more cases have no calculated rate. Nearly all the rates are of silanes and germanes, and none is of Mo, W, Ru, Rh or Ir, nor of an exchange between centres, a silylation, an addition to an oxo or a transfer of O.", "In 47 random cases with a rate, most of them small, a separate search from other random starts gave one over ten times higher in 1 (2%), by 300,000 times, and over ten times lower in 2.", "DFT refines only the potential's lowest saddle for a stage, unless that fails. "], "molecules": {"TaF5": {"spin": "singlet", "reacting_bonds": ["Ta–F 1.85 Å, order 1.07"], "charges_e": ["Ta +1.04"], "dipole_D": 0.01, "symmetry_number": 6}, "SiH3N(CH3)2": {"spin": "singlet", "reacting_bonds": ["Si–N 1.72 Å, order 1.11"], "charges_e": ["Si +0.34"], "dipole_D": 1.06, "symmetry_number": 1}, "Ta(N(CH3)2)F4": {"spin": "singlet", "reacting_bonds": ["Ta–N 1.93 Å, order 1.24"], "charges_e": ["Ta +0.91"], "dipole_D": 4.15, "symmetry_number": 2}, "SiH3F": {"spin": "singlet", "reacting_bonds": ["Si–F 1.61 Å, order 1.06"], "charges_e": ["Si +0.43"], "dipole_D": 1.32, "symmetry_number": 3}}, "reaction_enthalpy_at_298_K_kJ_mol": {"ωB97M-V": -28.0, "PW6B95-D3(BJ)": -33.0, "PBE0-D3(BJ)": -27.3, "r²SCAN-D4": -25.8, "CCSD(T)": -38.4, "range": "12.6 kJ/mol, 41% of their mean size", "signs": "agree"}, "of_which_zero_point_kJ_mol": -0.1, "reaction_entropy_at_298_K_J_mol_K": -1.0, "ωB97M-V_reaction_free_energy_at_1_bar_kJ_mol": {"100 °C": -27.2, "200 °C": -26.5, "300 °C": -25.8, "400 °C": -24.9}, "paths": [{"whole_spin": "singlet", "tries": 128, "path": "The lowest found. A lower one may exist.", "stages": [{"saddle_between": "the reactants' complex and the products' complex, by descents in DFT", "imaginary_mode_cm-1": "132i", "enthalpy_over_the_free_reactants_at_298_K_kJ_mol": {"ωB97M-V": -31.3, "PW6B95-D3(BJ)": -29.6, "PBE0-D3(BJ)": -19.6, "r²SCAN-D4": -24.4, "range": "11.7 kJ/mol, 45% of their mean size", "signs": "agree"}, "of_which_zero_point_kJ_mol": 8.4, "entropy_at_298_K_J_mol_K": -192.8, "parting": ["Ta–F 2.21 Å, order 0.31", "Si–N 2.35 Å, order 0.32"], "forming": ["Ta–N 2.07 Å, order 0.82", "Si–F 1.71 Å, order 0.73"], "charge_on_the_first_reactants_atoms_e": -0.08, "structure_Å": "Ta 0.00 0.00 0.00; F 1.65 0.88 0.24; F -0.04 1.38 -1.72; F 0.77 -1.19 -1.24; F -0.86 1.36 0.97; F -0.11 -1.26 1.35; C -2.99 0.44 -0.56; H -3.36 0.03 0.40; H -2.78 1.50 -0.42; H -3.79 0.34 -1.32; N -1.79 -0.28 -1.01; C -2.14 -1.66 -1.38; H -2.85 -1.65 -2.22; H -1.25 -2.22 -1.69; H -2.62 -2.19 -0.53; Si -1.07 0.81 -2.96; H -0.43 1.68 -3.99; H -2.47 1.28 -2.92; H -0.82 -0.57 -3.41"}], "lowest_complexes_found": [{"what": "the reactants' complex", "enthalpy_over_the_free_reactants_at_298_K_kJ_mol": {"ωB97M-V": -125.5, "PW6B95-D3(BJ)": -117.1, "PBE0-D3(BJ)": -110.5, "r²SCAN-D4": -114.7, "range": "15.0 kJ/mol, 13% of their mean size", "signs": "agree"}, "entropy_at_298_K_J_mol_K": -189.2, "parting": ["Ta–F 1.90 Å, order 0.95", "Si–N 1.80 Å, order 0.87"], "forming": ["Ta–N 2.33 Å, order 0.44", "Si–F 2.76 Å, order 0.05"], "charge_on_the_first_reactants_atoms_e": -0.24}]}], "rates": {"°C": [100, 200, 300, 400], "log10_rate_constant_cm3_per_molecule_and_s": {"ωB97M-V": [-12.1, -12.8, -13.3, -13.5], "PW6B95-D3(BJ)": [-12.3, -13.0, -13.4, -13.7], "PBE0-D3(BJ)": [-13.8, -14.1, -14.3, -14.5], "r²SCAN-D4": [-13.1, -13.6, -13.9, -14.1], "range": [1.7, 1.3, 1.0, 1.0]}, "ωB97M-V_log10_chance_per_collision": [-2.6, -3.3, -3.8, -4.1], "ωB97M-V_limited_at_300_°C_by": "a saddle", "ωB97M-V_tunnelling_factor_at_the_highest_saddle": [1.0, 1.0, 1.0, 1.0]}, "doubts": ["Some of these results are doubtful; see the notes after them."], "notes_on_the_results": {"doubts": ["Its highest saddle lies below the free reactants in electronic energy, where transition-state theory overstates the rate. No barrier was sought on the way into the complex before it."]}, "run_times": ["search over shapes, conformers and spins, with the learned potential OrbMol-v2, 4 runs (5 to 14 atoms): 13 to 50 s each on 4 vCPUs (AMD EPYC, Intel Xeon).", "ωB97X-D3(BJ) relaxations and vibrations, and single points in four functionals, in PySCF, 2 runs (6 to 14 atoms): 149 to 1,162 s each on 8 vCPUs (AMD EPYC).", "ωB97X-D3(BJ) relaxations and vibrations, and single points in four functionals, in PySCF, 2 runs (5 to 13 atoms): 30 to 245 s each on 4 vCPUs (AMD EPYC).", "search for a reaction's path, with the learned potential OrbMol-v2, 2 runs (19 atoms): 491 to 502 s each on 16 vCPUs (AMD EPYC).", "ωB97X-D3(BJ) saddle search and vibrations, and single points in four functionals, in PySCF (19 atoms): 4,724 s on 16 vCPUs (AMD EPYC).", "ωB97X-D3(BJ) relaxation of a complex, its vibrations, and single points in four functionals, in PySCF (19 atoms): 959 s on 16 vCPUs (AMD EPYC).", "CCSD(T) in a triple-zeta basis, and MP2 in that and a quadruple-zeta one, in PySCF, 2 runs (6 to 13 atoms): 349 to 641 s each on 8 vCPUs (AMD EPYC).", "CCSD(T) in a triple-zeta basis, and MP2 in that and a quadruple-zeta one, in PySCF (14 atoms): 2,492 s on 32 vCPUs (AMD EPYC).", "CCSD(T) in a triple-zeta basis, and MP2 in that and a quadruple-zeta one, in PySCF (5 atoms): 18 s on 4 vCPUs (AMD EPYC)."]}